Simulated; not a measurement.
{"subject": "Diffusion of S in place of Al, with one Al vacancy, along the Σ11 (113)[1-10] symmetric tilt boundary of Al3Sc (L12)", "series": ["Vacancies, alone or with a guest, diffusing along the Σ11 (113)[1-10] symmetric tilt boundary of Al3Sc (L12), in which the moving element changes", "Diffusion of S in place of Al, with one Al vacancy, along grain boundaries of Al3Sc (L12), in which the boundary changes"], "method": "Plane-wave PAW r²SCAN, at a cutoff of 330 eV, with no spin–orbit coupling, zero-point energy, tunnelling or entropy. The periodic cell has 176 sites and one defect, 10.0 Å from its images. Its size is fixed, as are the atoms at its second boundary, 13.8 Å away. The perfect crystal's cell has 108 sites, and meshes that are about as dense. A learned potential proposed the defect's forms and the hops between them, some of several atoms at once, within about 4.5 Å of the boundary. An optimiser of ours then relaxed on r²SCAN's forces the forms that might be lowest, and the forms and saddles of the lowest routes, aiming at 0.03 eV/Å, on 4 k-points and with a Gaussian smearing of 0.25 eV. Those runs had no spin. It passed by those of the host's hops that the potential, corrected by the case's DFT results, put about 0.3 eV or more under their route's top. Hops in which atoms pass from site to site in a ring round the cell, or that take an antisite about half its width from the rest of the defect, were left out. Each relaxed hop was traced from end to end, in steps that move no atom by more than about 1 Å, so a short one may have no points but its ends and its top. No frequencies were calculated. Each energy is a single point on 18 k-points, with a search for lower electronic states, extrapolated from a smearing of 0.15 eV. There the program solves a few k-points and interpolates to the rest, and the search's trials take a coarser mesh. The other methods are such single points on r²SCAN's deciding structures, on 18 k-points, scaled to their own volume of Al3Sc: PBEsol (300 eV, lengths × 0.9961) and RPBE (300 eV, lengths × 1.0128). Lengths, charges and moments are r²SCAN's. A route is a chain of hops that carries S on without end, at least partly along the named direction, and its migration barrier is its highest point over that defect's lowest form. A guest and its vacancy or extra atom travel together, within about half the cell's width, so routes on which they part are left out. Of the host's atoms only Al was sent from site to site, so forms and routes with antisites weren't sought, though any that turned up count. They could raise or lower the barrier. Each migration barrier counts from the lowest state in its own cell, so where the boundary binds the mover it can have a higher one than the crystal and still carry more.", "known_errors": "In random cases without a gap, a second search, twice as hard and on another potential, changed the easiest direction's value by 0.03 eV on average (2% of the mean value), and by over 0.1 eV in 4 of 32, and the other direction's by 0.02 eV on average (1% of the mean value), and by over 0.1 eV in 3 of 32. In tests, mostly of metals' grain boundaries, a new search in a cell of about twice the area changed the easiest direction's value by 0.15 eV on average (8% of the mean value), and by over 0.1 eV in 7 of 12, and the other direction's by 0.13 eV on average (6% of the mean value), and by over 0.1 eV in 3 of 11. One ordered boundary or interface at 0 K isn't a real one, which is more disordered and has many routes. ", "lab_check": "Too few measurements could be compared to pass or fail our migration barriers in conducting compounds. The mean error of r²SCAN was 1.56 eV for 3 loosely measured activation energies of guests in films of TiN (205% of their size, with all of ours too high). Such measurements disagree widely, and a film may have open gaps between its grains.", "clean_boundary": {"method": "r²SCAN", "crystal": "L12", "sigma": 11, "disorientation_deg": 50.48, "energy_J_m2": 0.538, "excess_volume_A": 0.29, "work_of_separation_J_m2": 2.57, "roomiest_hole_radius_A": 2.23, "roomiest_hole_radius_in_the_bulk_A": 2.04, "repeat_in_coincidence_cells": 1, "found_by": "A search of 1,468 trials on interatomic potentials, ranked by the learned PET-MAD, varied the grains' slide, the boundary's number of atoms and its repeat, at the crystal's composition. r²SCAN relaxed the lowest candidates, and this is the lowest of those that ended soundly, or the simplest that ties with it."}, "doubts": ["At the boundary a lone Al vacancy's lowest form has antisites in r²SCAN. Those weren't sought systematically beside the guest, so the pair may be only metastable, and its values don't compare with that vacancy's."], "in_the_perfect_crystal": [{"defect": "S in place of Al, with one Al vacancy", "searched": {"PET-MAD": {"starts": 32, "forms": 14, "paths": 42}, "r²SCAN": {"forms": 3, "paths": 3}}, "forms": [{"form": "A", "S": {"neighbours_A": {"Al": [2.57, 2.58, 2.65], "Sc": [2.76, 2.77, 2.85, 2.86]}, "next_atom_beyond_those_A": 3.38, "Voronoi_volume_A3": 18.8, "from_the_nearest_Al_site_A": 0.59, "Bader_charge_e": -1.63}, "emptiest_Al_site_before_it_was_emptied": {"neighbours_A": {"Sc": [2.89, 2.89, 2.89, 2.89], "Al": [2.89, 2.89, 2.89, 2.89, 2.89, 2.89, 2.89, 2.89]}, "next_atom_beyond_those_A": 4.09, "Voronoi_volume_A3": 17.1}, "nearest_atom_to_that_site_now_A": 2.47, "S_to_that_A": 2.47, "over_the_lowest_form_eV": {"r²SCAN": 0.0}}, {"form": "B", "S": {"neighbours_A": {"Al": [2.64, 2.64, 2.64, 2.65], "Sc": [2.78, 2.78, 2.83, 2.83]}, "next_atom_beyond_those_A": 3.35, "Voronoi_volume_A3": 16.9, "from_the_nearest_Al_site_A": 0.52, "Bader_charge_e": -1.7}, "emptiest_Al_site_before_it_was_emptied": {"neighbours_A": {"Sc": [2.89, 2.89, 2.89, 2.89], "Al": [2.89, 2.89, 2.89, 2.89, 2.89, 2.89, 2.89, 2.89]}, "next_atom_beyond_those_A": 4.09, "Voronoi_volume_A3": 17.1}, "nearest_atom_to_that_site_now_A": 2.85, "S_to_that_A": 4.1, "over_the_lowest_form_eV": {"r²SCAN": 0.64}}], "main_hops": [{"hop": 1, "between_forms": ["A", "A"], "atoms_that_move_A": [["S", 2.0]], "S_at_the_top": {"neighbours_A": {"Al": [2.43, 2.43], "Sc": [2.55, 2.56]}, "next_atom_beyond_those_A": 3.06, "Voronoi_volume_A3": 20.6, "Bader_charge_e": -1.56}, "top_over_its_two_ends_eV": {"r²SCAN": [0.39, 0.39]}, "top_over_the_lowest_form_eV": {"r²SCAN": 0.39}}, {"hop": 2, "between_forms": ["A", "B"], "atoms_that_move_A": [["Al", 2.94]], "Al_at_the_top": {"neighbours_A": {"Al": [2.51, 2.51, 2.78, 2.88], "Sc": [2.82, 2.82]}, "next_atom_beyond_those_A": 3.49, "Voronoi_volume_A3": 21.2, "Bader_charge_e": -0.81}, "top_over_its_two_ends_eV": {"r²SCAN": [1.4, 0.77]}, "top_over_the_lowest_form_eV": {"r²SCAN": 1.4}}], "lowest_route_in_any_direction": {"hops_in_a_repeat": 7, "repeat_A": 4.09, "highest_hop": 2, "migration_barrier_eV": {"r²SCAN": 1.4, "PBEsol": 1.35, "RPBE": 1.23}}}], "at_the_boundary": [{"defect": "S in place of Al, with one Al vacancy", "searched": {"PET-MAD": {"starts": 292, "forms": 269, "paths": 496}, "r²SCAN": {"forms": 34, "paths": 28, "further_tops_looked_at": 14}}, "forms": [{"form": "A", "S": {"height_A": 1.63, "neighbours_A": {"Sc": [2.56, 2.63, 2.71, 2.83], "Al": [2.71, 2.86, 2.88, 2.95]}, "next_atom_beyond_those_A": 3.37, "Voronoi_volume_A3": 18.3, "from_the_nearest_Al_site_A": 0.36, "Bader_charge_e": -1.54}, "emptiest_Al_site_before_it_was_emptied": {"height_A": 2.55, "neighbours_A": {"Sc": [2.86, 2.88, 2.92, 2.95], "Al": [2.87, 2.88, 2.88, 2.88, 2.91, 2.92, 2.95, 2.98]}, "next_atom_beyond_those_A": 4.08, "Voronoi_volume_A3": 17.4}, "nearest_atom_to_that_site_now_A": 2.57, "S_to_that_A": 2.61, "over_the_lowest_form_eV": {"r²SCAN": 0.0}}, {"form": "B", "S": {"height_A": 1.63, "neighbours_A": {"Sc": [2.57, 2.63, 2.71, 2.83], "Al": [2.69, 2.86, 2.89, 2.95]}, "next_atom_beyond_those_A": 3.37, "Voronoi_volume_A3": 18.2, "from_the_nearest_Al_site_A": 0.35, "Bader_charge_e": -1.55}, "emptiest_Al_site_before_it_was_emptied": {"height_A": 2.55, "neighbours_A": {"Sc": [2.86, 2.88, 2.92, 2.95], "Al": [2.87, 2.88, 2.88, 2.88, 2.91, 2.92, 2.95, 2.98]}, "next_atom_beyond_those_A": 4.08, "Voronoi_volume_A3": 17.4}, "nearest_atom_to_that_site_now_A": 2.57, "S_to_that_A": 2.62, "over_the_lowest_form_eV": {"r²SCAN": 0.03}}, {"form": "C", "S": {"height_A": 0.52, "neighbours_A": {"Sc": [2.43, 2.75, 2.78, 2.78], "Al": [2.49]}, "next_atom_beyond_those_A": 3.22, "Voronoi_volume_A3": 20.3, "from_the_nearest_Al_site_A": 0.78, "Bader_charge_e": -1.49, "moment_muB": 0.0}, "emptiest_Al_site_before_it_was_emptied": {"height_A": 2.55, "neighbours_A": {"Sc": [2.86, 2.88, 2.92, 2.95], "Al": [2.87, 2.88, 2.88, 2.88, 2.91, 2.92, 2.95, 2.98]}, "next_atom_beyond_those_A": 4.08, "Voronoi_volume_A3": 17.4}, "nearest_atom_to_that_site_now_A": 2.52, "S_to_that_A": 2.52, "over_the_lowest_form_eV": {"r²SCAN": 0.07}}, {"form": "D", "S": {"height_A": 0.0, "neighbours_A": {"Al": [2.44, 2.44], "Sc": [2.72, 2.72, 2.88, 2.88]}, "next_atom_beyond_those_A": 3.41, "Voronoi_volume_A3": 20.8, "from_the_nearest_Al_site_A": 0.79, "Bader_charge_e": -1.66, "moment_muB": 0.01}, "emptiest_Al_site_before_it_was_emptied": {"height_A": 0.0, "neighbours_A": {"Al": [2.82, 2.92, 2.92, 2.93, 2.93, 2.96, 2.99, 2.99], "Sc": [3.0, 3.0, 3.01, 3.01]}, "next_atom_beyond_those_A": 4.08, "Voronoi_volume_A3": 18.5}, "nearest_atom_to_that_site_now_A": 2.55, "S_to_that_A": 2.55, "over_the_lowest_form_eV": {"r²SCAN": 0.64}}, {"form": "E", "S": {"height_A": 0.49, "neighbours_A": {"Sc": [2.37, 2.43, 2.61], "Al": [2.47, 2.49]}, "next_atom_beyond_those_A": 3.17, "Voronoi_volume_A3": 19.9, "from_the_nearest_Al_site_A": 1.73, "Bader_charge_e": -1.68}, "emptiest_Al_site_before_it_was_emptied": {"height_A": 0.0, "neighbours_A": {"Sc": [2.89, 2.89, 3.07, 3.07], "Al": [2.9, 2.9, 2.9, 2.9, 2.98, 2.98, 2.98, 2.98]}, "next_atom_beyond_those_A": 4.15, "Voronoi_volume_A3": 18.5}, "nearest_atom_to_that_site_now_A": 2.56, "S_to_that_A": 2.56, "over_the_lowest_form_eV": {"r²SCAN": 0.66}}, {"form": "F", "S": {"height_A": 1.58, "neighbours_A": {"Sc": [2.62, 2.65, 2.76, 2.78], "Al": [2.84, 2.85, 2.88, 2.89, 2.89, 3.27, 3.29]}, "next_atom_beyond_those_A": 3.84, "Voronoi_volume_A3": 17.1, "from_the_nearest_Al_site_A": 0.25, "Bader_charge_e": -1.54}, "emptiest_Al_site_before_it_was_emptied": {"height_A": 0.0, "neighbours_A": {"Sc": [2.89, 2.89, 3.07, 3.07], "Al": [2.9, 2.9, 2.9, 2.9, 2.98, 2.98, 2.98, 2.98]}, "next_atom_beyond_those_A": 4.15, "Voronoi_volume_A3": 18.5}, "nearest_atom_to_that_site_now_A": 2.84, "S_to_that_A": 4.16, "over_the_lowest_form_eV": {"r²SCAN": 0.7}}, {"form": "G", "S": {"height_A": 1.36, "neighbours_A": {"Al": [2.54, 2.63, 2.67, 2.83], "Sc": [2.82, 2.89, 2.91]}, "next_atom_beyond_those_A": 3.32, "Voronoi_volume_A3": 20.5, "from_the_nearest_Al_site_A": 0.46, "Bader_charge_e": -1.6}, "emptiest_Al_site_before_it_was_emptied": {"height_A": 1.35, "neighbours_A": {"Al": [2.71, 2.83, 2.87, 2.88, 2.88, 2.9, 2.91, 2.92], "Sc": [2.88, 2.92, 3.01]}, "next_atom_beyond_those_A": 3.95, "Voronoi_volume_A3": 17.7}, "nearest_atom_to_that_site_now_A": 2.75, "S_to_that_A": 2.75, "over_the_lowest_form_eV": {"r²SCAN": 0.75}}, {"form": "H", "S": {"height_A": 0.03, "neighbours_A": {"Al": [2.51, 2.54, 2.87], "Sc": [2.68, 2.72, 2.81, 2.91]}, "next_atom_beyond_those_A": 3.33, "Voronoi_volume_A3": 18.4, "from_the_nearest_Al_site_A": 0.66, "Bader_charge_e": -1.66}, "emptiest_Al_site_before_it_was_emptied": {"height_A": 1.35, "neighbours_A": {"Al": [2.71, 2.83, 2.87, 2.88, 2.88, 2.9, 2.91, 2.92], "Sc": [2.88, 2.92, 3.01]}, "next_atom_beyond_those_A": 3.95, "Voronoi_volume_A3": 17.7}, "nearest_atom_to_that_site_now_A": 2.49, "S_to_that_A": 4.32, "over_the_lowest_form_eV": {"r²SCAN": 0.96}}, {"form": "I", "S": {"height_A": 1.31, "neighbours_A": {"Al": [2.44, 2.53, 2.72, 2.75], "Sc": [2.65, 2.83]}, "next_atom_beyond_those_A": 3.26, "Voronoi_volume_A3": 18.0, "from_the_nearest_Al_site_A": 0.64, "Bader_charge_e": -1.69, "moment_muB": 0.0}, "emptiest_Al_site_before_it_was_emptied": {"height_A": 1.35, "neighbours_A": {"Al": [2.71, 2.83, 2.87, 2.88, 2.88, 2.9, 2.91, 2.92], "Sc": [2.88, 2.92, 3.01]}, "next_atom_beyond_those_A": 3.95, "Voronoi_volume_A3": 17.7}, "nearest_atom_to_that_site_now_A": 2.51, "S_to_that_A": 4.2, "over_the_lowest_form_eV": {"r²SCAN": 1.23}}], "main_hops": [{"hop": 1, "between_forms": ["E", "F"], "atoms_that_move_A": [["S", 1.78]], "S_at_the_top": {"height_A": 1.02, "neighbours_A": {"Sc": [2.52, 2.61, 3.09, 3.1], "Al": [2.52, 2.82, 2.88]}, "next_atom_beyond_those_A": 3.16, "Voronoi_volume_A3": 18.3, "Bader_charge_e": -1.55}, "top_over_its_two_ends_eV": {"r²SCAN": [0.27, 0.23]}, "top_over_the_lowest_form_eV": {"r²SCAN": 0.93}}, {"hop": 2, "between_forms": ["one that isn't listed", "A"], "atoms_that_move_A": [["Al", 3.05]], "Al_at_the_top": {"height_A": 1.61, "neighbours_A": {"Al": [2.53, 2.54, 2.78, 2.82], "Sc": [2.83, 2.84]}, "next_atom_beyond_those_A": 3.53, "Voronoi_volume_A3": 21.9, "Bader_charge_e": -0.81}, "top_over_the_lowest_form_eV": {"r²SCAN": 1.35}}, {"hop": 3, "between_forms": ["B", "F"], "atoms_that_move_A": [["Al", 3.04]], "Al_at_the_top": {"height_A": 1.6, "neighbours_A": {"Al": [2.52, 2.52, 2.8, 2.83], "Sc": [2.81, 2.84]}, "next_atom_beyond_those_A": 3.54, "Voronoi_volume_A3": 21.9, "Bader_charge_e": -0.88}, "top_over_its_two_ends_eV": {"r²SCAN": [1.36, 0.7]}, "top_over_the_lowest_form_eV": {"r²SCAN": 1.39}}, {"hop": 4, "between_forms": ["I", "G"], "atoms_that_move_A": [["Al", 2.83], ["S", 1.1]], "S_at_the_top": {"height_A": 1.18, "neighbours_A": {"Al": [2.5, 2.51, 2.67, 2.84], "Sc": [2.74, 2.9, 3.02]}, "next_atom_beyond_those_A": 3.42, "Voronoi_volume_A3": 18.5, "Bader_charge_e": -1.67}, "top_over_its_two_ends_eV": {"r²SCAN": [0.29, 0.78]}, "top_over_the_lowest_form_eV": {"r²SCAN": 1.53}}, {"hop": 5, "between_forms": ["H", "one that isn't listed"], "atoms_that_move_A": [["Al", 3.01]], "Al_at_the_top": {"height_A": 1.12, "neighbours_A": {"Al": [2.58, 2.72, 2.76, 2.85, 3.07, 3.17], "Sc": [2.83]}, "next_atom_beyond_those_A": 3.46, "Voronoi_volume_A3": 22.2}, "top_over_the_lowest_form_eV": {"r²SCAN": 1.56}}, {"hop": 6, "between_forms": ["H", "D"], "atoms_that_move_A": [["Al", 3.01]], "Al_at_the_top": {"height_A": 0.54, "neighbours_A": {"Al": [2.54, 2.58, 2.8, 2.82], "Sc": [2.99]}, "next_atom_beyond_those_A": 3.22, "Voronoi_volume_A3": 23.0, "Bader_charge_e": -0.38, "moment_muB": 0.0}, "top_over_its_two_ends_eV": {"r²SCAN": [0.66, 0.98]}, "top_over_the_lowest_form_eV": {"r²SCAN": 1.62}}], "lowest_route_along_[1-10]": {"hops_in_a_repeat": 9, "repeat_A": {"[1-10]": 5.78, "[33-2]": 0.0}, "highest_hop": 3, "migration_barrier_eV": {"r²SCAN": 1.39, "PBEsol": 1.36, "RPBE": 1.24}}, "lowest_route_along_[33-2]": {"hops_in_a_repeat": 24, "repeat_A": {"[1-10]": 2.89, "[33-2]": 9.58}, "highest_hop": 6, "migration_barrier_eV": {"r²SCAN": 1.62, "PBEsol": 1.71, "RPBE": 1.51}}}], "result": {"in the perfect crystal": {"migration_barrier_eV": {"r²SCAN": 1.4, "PBEsol": 1.35, "RPBE": 1.23}}, "along [1-10]": {"migration_barrier_eV": {"r²SCAN": 1.39, "PBEsol": 1.36, "RPBE": 1.24}}, "along [33-2]": {"migration_barrier_eV": {"r²SCAN": 1.62, "PBEsol": 1.71, "RPBE": 1.51}}, "segregation_energy_eV_negative_if_bound": {"r²SCAN": -0.91, "PBEsol": -0.85, "RPBE": -0.76}, "easiest_top_over_the_lowest_state_in_the_perfect_crystal_eV": {"r²SCAN": 0.48, "PBEsol": 0.51, "RPBE": 0.48}, "easiest_direction_less_the_perfect_crystal_eV": {"r²SCAN": -0.01, "PBEsol": 0.01, "RPBE": 0.01}, "agreement": "In r²SCAN, PBEsol and RPBE the difference is within 0.05 eV of zero.", "with_the_segregation_energy_counted": {"about": "That difference plus the segregation energy is the change in the activation energy of the flux that this defect carries, while it's dilute and in equilibrium with the perfect crystal. A strongly bound one soon fills its sites, and then gains less. Another defect may carry more.", "easiest_direction_less_the_perfect_crystal_eV": {"r²SCAN": -0.92, "PBEsol": -0.84, "RPBE": -0.75}, "agreement": "The methods agree on the sign. In r²SCAN, PBEsol and RPBE that flux has a lower activation energy along the boundary. They span 0.17 eV, or 18% of the largest."}, "log10_rates": {"about": "The common logarithm of (kT/h) exp(−E/kT), per second, with that migration barrier as E. The prefactor is assumed, and entropies and correlation are left out, so it may be off by a few powers of ten. It's for a defect that is already there.", "at_100_C": {"easiest direction": {"r²SCAN": -5.9, "PBEsol": -5.5, "RPBE": -3.9, "spread": 2.0}, "perfect crystal": {"r²SCAN": -6.0, "PBEsol": -5.3, "RPBE": -3.7, "spread": 2.3}}, "at_400_C": {"easiest direction": {"r²SCAN": 2.7, "PBEsol": 3.0, "RPBE": 3.9, "spread": 1.2}, "perfect crystal": {"r²SCAN": 2.7, "PBEsol": 3.0, "RPBE": 3.9, "spread": 1.2}}}}, "structures": {"of": "S in place of Al, with one Al vacancy, at the boundary, relaxed in r²SCAN", "cell_A": [[11.5587, 0.0, 0.0], [-2.8897, 9.584, 0.0], [0.0, 0.0, 27.6791]], "boundary_at_z_A": 13.84, "symbols": "Sc Sc Sc Sc Sc Sc Al Al Al Al Al Al Al Al Al Al Al Al Al Al Al Al Al Al Sc Sc Sc Sc Sc Sc Sc Sc Sc Sc Sc Sc Sc Sc Sc Sc Sc Sc Sc Sc Sc Sc Sc Sc Sc Sc Sc Sc Sc Sc Sc Sc Sc Sc Sc Sc Sc Sc Al Al Al Al Al Al Al Al Al Al Al Al Al Al Al Al Al Al Al Al Al Al Al Al Al Al Al Al Al Al Al Al Al Al Al Al Al Al Al Al Al Al Al Al Al Al Al Al Al Al Al Al Al Al Al Al Al Al Al Al Al Al Al Al Al Al Al Al Al Al Al Al Al Al Al Al Al Al Al Al Al Al Al Al Al Al Al Al Al Al Al Al Al Al Al Al Al Al Al Al Al Al Al Al Al Al Al Al Al Al Al Al S", "lowest_form_A": [[7.22, 4.83, 0.0], [4.34, 7.4, 1.47], [4.34, 7.4, 26.21], [13.0, 4.83, 0.0], [10.11, 7.4, 1.47], [10.11, 7.4, 26.21], [8.64, 9.56, 0.0], [4.34, 4.7, 0.0], [5.81, 9.56, 0.0], [2.9, 2.57, 1.35], [5.77, 2.57, 1.35], [7.22, 7.4, 1.39], [7.22, 7.4, 26.29], [5.77, 2.57, 26.32], [2.9, 2.57, 26.32], [14.42, 9.56, 0.0], [10.11, 4.7, 0.0], [11.59, 9.56, 0.0], [8.68, 2.57, 1.35], [11.55, 2.57, 1.35], [13.0, 7.4, 1.39], [13.0, 7.4, 26.29], [11.55, 2.57, 26.32], [8.68, 2.57, 26.32], [4.34, 0.41, 2.61], [1.44, 3.05, 3.83], [4.34, 5.67, 5.05], [7.22, 8.29, 6.3], [1.43, 1.32, 7.5], [4.35, 3.95, 8.78], [7.22, 6.56, 10.02], [4.33, 9.19, 11.23], [3.97, 2.33, 12.35], [1.47, 4.66, 13.76], [4.36, 2.17, 15.3], [4.34, 9.17, 16.47], [7.23, 6.52, 17.68], [4.33, 3.91, 18.88], [1.45, 1.29, 20.14], [7.23, 8.27, 21.38], [4.34, 5.65, 22.64], [1.45, 3.04, 23.84], [4.34, 0.41, 25.06], [10.11, 0.42, 2.61], [7.22, 3.06, 3.84], [10.11, 5.67, 5.04], [13.01, 8.28, 6.31], [7.21, 1.33, 7.56], [10.11, 3.95, 8.8], [13.0, 6.59, 9.99], [10.11, 9.34, 11.3], [10.36, 2.2, 12.37], [7.24, 4.76, 13.86], [10.09, 2.16, 15.32], [10.12, 9.14, 16.46], [13.01, 6.52, 17.67], [10.12, 3.91, 18.87], [7.22, 1.29, 20.14], [13.0, 8.27, 21.37], [10.12, 5.65, 22.64], [7.22, 3.04, 23.84], [10.12, 0.41, 25.06], [5.79, 5.19, 2.55], [2.88, 5.19, 2.56], [1.44, 0.47, 2.56], [4.34, 3.06, 3.81], [5.78, 7.85, 3.85], [2.89, 7.85, 3.86], [7.22, 5.67, 5.05], [5.79, 0.88, 5.07], [2.89, 0.88, 5.06], [2.89, 3.51, 6.3], [5.78, 3.5, 6.3], [4.33, 8.29, 6.32], [4.34, 1.33, 7.5], [5.78, 6.11, 7.55], [2.9, 6.1, 7.56], [2.87, 8.75, 8.78], [5.78, 8.73, 8.78], [1.46, 3.95, 8.8], [5.75, 1.8, 10.05], [2.9, 1.76, 9.83], [4.33, 6.52, 10.07], [7.24, 9.16, 11.28], [5.78, 4.4, 11.3], [2.89, 7.02, 12.49], [5.8, 7.05, 12.51], [-0.02, -0.09, 13.92], [4.34, 4.91, 13.88], [2.92, -0.06, 13.9], [5.76, 7.0, 15.21], [2.91, 6.99, 15.2], [1.44, 2.11, 15.14], [2.88, 4.37, 16.38], [5.78, 4.39, 16.39], [7.22, 9.1, 16.42], [4.33, 6.52, 17.65], [2.88, 1.73, 17.68], [5.78, 1.73, 17.69], [1.45, 3.9, 18.89], [2.89, 8.7, 18.91], [5.78, 8.7, 18.92], [5.78, 6.08, 20.14], [2.89, 6.08, 20.14], [4.34, 1.3, 20.15], [4.34, 8.26, 21.37], [2.89, 3.48, 21.38], [5.78, 3.48, 21.38], [5.78, 0.87, 22.61], [2.89, 0.87, 22.61], [7.23, 5.66, 22.63], [2.89, 7.84, 23.83], [5.78, 7.84, 23.83], [4.34, 3.04, 23.87], [1.45, 0.46, 25.12], [2.88, 5.19, 25.13], [5.79, 5.19, 25.13], [11.57, 5.19, 2.56], [8.66, 5.2, 2.56], [7.22, 0.47, 2.56], [10.11, 3.06, 3.81], [11.56, 7.85, 3.85], [8.66, 7.85, 3.85], [13.0, 5.68, 5.05], [11.55, 0.88, 5.06], [8.66, 0.88, 5.07], [8.67, 3.5, 6.31], [11.56, 3.51, 6.31], [10.11, 8.28, 6.31], [10.09, 1.32, 7.51], [11.55, 6.12, 7.54], [8.67, 6.12, 7.54], [8.67, 8.73, 8.78], [11.54, 8.74, 8.78], [7.23, 3.94, 8.81], [11.5, 1.75, 9.84], [8.66, 1.77, 10.03], [10.11, 6.61, 10.03], [12.98, 9.2, 11.3], [11.55, 4.5, 11.19], [8.68, 4.39, 11.31], [7.2, 2.19, 12.51], [8.7, 7.02, 12.48], [11.6, 7.01, 12.46], [5.81, 0.02, 13.83], [10.14, 4.86, 13.82], [8.63, 0.03, 13.84], [11.57, 6.96, 15.18], [8.69, 6.99, 15.2], [7.23, 2.18, 15.26], [8.66, 4.38, 16.4], [11.59, 4.36, 16.37], [13.01, 9.1, 16.39], [10.12, 6.51, 17.64], [8.67, 1.73, 17.7], [11.58, 1.72, 17.68], [7.22, 3.91, 18.89], [8.67, 8.69, 18.91], [11.56, 8.69, 18.9], [11.56, 6.08, 20.14], [8.68, 6.08, 20.14], [10.12, 1.3, 20.15], [10.12, 8.26, 21.37], [8.67, 3.48, 21.37], [11.56, 3.48, 21.37], [11.56, 0.87, 22.61], [8.67, 0.87, 22.61], [13.0, 5.66, 22.63], [8.67, 7.84, 23.83], [11.56, 7.84, 23.83], [10.11, 3.04, 23.87], [7.22, 0.46, 25.12], [8.66, 5.19, 25.13], [11.57, 5.19, 25.12], [1.41, 2.44, 12.2]], "top_of_the_easiest_route_A": [[7.22, 4.83, 0.0], [4.34, 7.4, 1.47], [4.34, 7.4, 26.21], [13.0, 4.83, 0.0], [10.11, 7.4, 1.47], [10.11, 7.4, 26.21], [8.64, 9.56, 0.0], [4.34, 4.7, 0.0], [5.81, 9.56, 0.0], [2.9, 2.57, 1.35], [5.77, 2.57, 1.35], [7.22, 7.4, 1.39], [7.22, 7.4, 26.29], [5.77, 2.57, 26.32], [2.9, 2.57, 26.32], [14.42, 9.56, 0.0], [10.11, 4.7, 0.0], [11.59, 9.56, 0.0], [8.68, 2.57, 1.35], [11.55, 2.57, 1.35], [13.0, 7.4, 1.39], [13.0, 7.4, 26.29], [11.55, 2.57, 26.32], [8.68, 2.57, 26.32], [4.33, 0.41, 2.61], [1.44, 3.05, 3.83], [4.33, 5.67, 5.04], [7.22, 8.29, 6.3], [1.45, 1.32, 7.5], [4.33, 3.95, 8.79], [7.2, 6.57, 9.99], [4.35, 9.19, 11.22], [4.09, 2.21, 12.38], [1.45, 4.67, 13.75], [4.38, 2.17, 15.33], [4.34, 9.17, 16.46], [7.23, 6.53, 17.68], [4.34, 3.91, 18.88], [1.45, 1.3, 20.15], [7.23, 8.27, 21.38], [4.34, 5.65, 22.64], [1.45, 3.04, 23.84], [4.34, 0.41, 25.06], [10.11, 0.42, 2.61], [7.22, 3.06, 3.84], [10.11, 5.67, 5.05], [13.0, 8.29, 6.3], [7.22, 1.32, 7.54], [10.1, 3.98, 8.82], [12.96, 6.56, 10.03], [10.13, 9.4, 11.3], [10.42, 2.19, 12.33], [7.28, 4.78, 13.83], [10.1, 2.14, 15.32], [10.12, 9.15, 16.48], [13.02, 6.51, 17.67], [10.13, 3.91, 18.89], [7.23, 1.29, 20.14], [13.01, 8.26, 21.38], [10.12, 5.65, 22.64], [7.23, 3.04, 23.84], [10.12, 0.41, 25.07], [5.79, 5.2, 2.55], [2.88, 5.19, 2.55], [1.44, 0.47, 2.56], [4.33, 3.06, 3.8], [5.78, 7.85, 3.85], [2.88, 7.85, 3.85], [7.22, 5.68, 5.05], [5.78, 0.88, 5.06], [2.89, 0.88, 5.06], [2.88, 3.52, 6.3], [5.77, 3.5, 6.29], [4.33, 8.29, 6.31], [4.35, 1.33, 7.5], [5.77, 6.12, 7.53], [2.88, 6.12, 7.54], [2.87, 8.74, 8.78], [5.78, 8.74, 8.76], [1.43, 3.94, 8.79], [5.8, 1.79, 10.03], [2.94, 1.76, 9.85], [4.33, 6.58, 10.01], [7.25, 9.16, 11.28], [5.72, 4.4, 11.32], [2.87, 4.48, 11.19], [2.91, 7.01, 12.47], [5.8, 7.03, 12.5], [-0.0, -0.06, 13.93], [4.34, 4.86, 13.82], [2.92, -0.02, 13.98], [5.76, 7.0, 15.2], [2.91, 6.98, 15.18], [1.44, 2.14, 15.16], [2.88, 4.37, 16.38], [5.8, 4.4, 16.39], [7.23, 9.09, 16.4], [4.34, 6.52, 17.65], [2.89, 1.72, 17.69], [5.79, 1.73, 17.7], [1.45, 3.9, 18.88], [2.9, 8.69, 18.91], [5.79, 8.69, 18.91], [5.78, 6.08, 20.14], [2.9, 6.08, 20.14], [4.34, 1.3, 20.16], [4.34, 8.26, 21.37], [2.9, 3.48, 21.38], [5.78, 3.48, 21.38], [5.79, 0.86, 22.61], [2.89, 0.86, 22.61], [7.23, 5.66, 22.63], [2.89, 7.84, 23.83], [5.78, 7.84, 23.83], [4.34, 3.04, 23.87], [1.45, 0.46, 25.12], [2.88, 5.19, 25.13], [5.79, 5.18, 25.13], [11.57, 5.19, 2.56], [8.66, 5.2, 2.56], [7.22, 0.47, 2.55], [10.11, 3.06, 3.81], [11.56, 7.85, 3.85], [8.66, 7.85, 3.85], [13.0, 5.68, 5.05], [11.56, 0.88, 5.06], [8.66, 0.88, 5.06], [8.67, 3.51, 6.31], [11.55, 3.51, 6.3], [10.11, 8.28, 6.31], [10.1, 1.34, 7.49], [11.55, 6.11, 7.56], [8.66, 6.12, 7.54], [8.67, 8.74, 8.77], [11.55, 8.73, 8.78], [7.21, 3.94, 8.76], [11.53, 1.76, 9.82], [8.69, 1.75, 10.01], [10.08, 6.63, 10.04], [13.02, 9.19, 11.24], [8.46, 4.26, 11.2], [7.22, 2.17, 12.53], [8.71, 7.05, 12.5], [11.68, 7.26, 12.58], [5.82, 0.02, 13.83], [10.63, 4.99, 12.24], [8.64, 0.03, 13.83], [11.56, 6.97, 15.21], [8.7, 6.98, 15.19], [7.25, 2.21, 15.27], [8.69, 4.39, 16.4], [11.57, 4.36, 16.35], [13.01, 9.09, 16.41], [10.12, 6.52, 17.66], [8.68, 1.73, 17.7], [11.58, 1.73, 17.69], [7.24, 3.91, 18.88], [8.67, 8.7, 18.92], [11.57, 8.69, 18.92], [11.57, 6.08, 20.15], [8.67, 6.08, 20.15], [10.12, 1.3, 20.16], [10.12, 8.26, 21.37], [8.67, 3.48, 21.38], [11.56, 3.48, 21.38], [11.56, 0.86, 22.62], [8.67, 0.87, 22.61], [13.01, 5.66, 22.63], [8.67, 7.84, 23.83], [11.56, 7.84, 23.83], [10.12, 3.04, 23.87], [7.23, 0.46, 25.12], [8.66, 5.19, 25.13], [11.57, 5.18, 25.13], [1.47, 2.39, 12.23]]}, "run_times": ["search for forms and paths on the learned potential PET-MAD (175 atoms): 3,480 s on 16 vCPUs (AMD EPYC).", "r²SCAN relaxations of forms, paths and saddles in the DFT code, 74 runs (107 to 175 atoms): 67 to 1,084 s each on 8 vCPUs (AMD EPYC, Intel Xeon).", "search for forms and paths on the learned potential PET-MAD, 10 runs (107 to 175 atoms): 2 to 926 s each on 8 vCPUs (AMD EPYC, Intel Xeon).", "r²SCAN single point, with a search for lower electronic states, in the DFT code, 15 runs (175 atoms): 34 to 76 s each on one H100.", "PBEsol stresses of the perfect crystal, for its lattice, in the DFT code (4 atoms): 5 s on 16 vCPUs (AMD EPYC).", "PBEsol single point, with a search for lower electronic states, in the DFT code, 5 runs (175 atoms): 18 to 28 s each on one H100.", "RPBE stresses of the perfect crystal, for its lattice, in the DFT code (4 atoms): 5 s on 16 vCPUs (AMD EPYC).", "RPBE single point, with a search for lower electronic states, in the DFT code, 5 runs (175 atoms): 19 to 28 s each on one H100.", "r²SCAN single point, with a search for lower electronic states, in the DFT code (176 atoms): 770 s on 16 vCPUs (AMD EPYC).", "PBEsol single point, with a search for lower electronic states, in the DFT code (176 atoms): 341 s on 16 vCPUs (AMD EPYC).", "RPBE single point, with a search for lower electronic states, in the DFT code (176 atoms): 274 s on 16 vCPUs (AMD EPYC).", "r²SCAN single point, with a search for lower electronic states, in the DFT code, 5 runs (107 to 108 atoms): 149 to 253 s each on 8 vCPUs (AMD EPYC, Intel Xeon).", "PBEsol single point, with a search for lower electronic states, in the DFT code, 3 runs (107 to 108 atoms): 53 to 89 s each on 8 vCPUs (AMD EPYC).", "RPBE single point, with a search for lower electronic states, in the DFT code, 3 runs (107 to 108 atoms): 56 to 95 s each on 8 vCPUs (AMD EPYC)."]}